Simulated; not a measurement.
{"series": "Reactions of CoH(PF3)4 in the gas: abstraction at Co–H", "what_changes": "the other molecule", "about": "These values are gathered from the members' own records, and the series may have further members that aren't given here. A pair of members is compared in the methods that have both. The methods disagree on it if two put it in opposite orders, each by more than any stated margin, and it's otherwise too close to tell if one is within that margin. Signs are counted likewise. A percentage is null where the mean size is within the margin. Agreement between methods doesn't show that they're right.", "quantities": [{"quantity": "the reaction's enthalpy at 298 K, in kJ/mol", "methods_and_checks": ["Single points in def2-TZVPD in PySCF, on ωB97X-D3(BJ) structures (or in a few cases ωB97X-V's) that the learned potential OrbMol-v2 proposed, with harmonic thermal terms. Each is one reaction of free molecules in the gas, which was listed by rule, and the pair may react faster in another way. Against measurements on small molecules, ωB97M-V missed three of our five marks. Its reaction enthalpies are off by 7 kJ/mol on average (8%) in 27 cases with no transition metal, which passed, and by 20 (24%) in 14 with one, which missed. Its 16 rates of abstraction are off threefold on average, which passed. Its 12 other rates are off twentyfold, and their changes between like cases by 106%, which missed. The worst are its only two of transition metals: Ti(NMe2)4 with NH3 is ten million times too slow, for no known reason, and Fe(CO)4 with H2, which changes spin, 20,000 times too fast. Its 20 activation energies are off by 7 kJ/mol (42%), which missed. In that order CCSD(T), which lacks that Ti case, is off by 6%, 16%, elevenfold, eightfold and 21%. Four more cases have no calculated rate. Nearly all the rates are of silanes and germanes, and none is of Mo, W, Ru, Rh or Ir, nor of an exchange between centres, a silylation, an addition to an oxo or a transfer of O."], "members": [{"member": "CoH(PF3)4 + CH3 → Co(PF3)4 + CH4", "ωB97M-V": -158.0, "PW6B95-D3(BJ)": -167.6, "PBE0-D3(BJ)": -153.6, "r²SCAN-D4": -122.1}, {"member": "CoH(PF3)4 + Cl → Co(PF3)4 + HCl", "note": "Its own record has doubts.", "ωB97M-V": -150.4, "PW6B95-D3(BJ)": -157.1, "PBE0-D3(BJ)": -150.2, "r²SCAN-D4": -130.3}, {"member": "CoH(PF3)4 + H → Co(PF3)4 + H2", "note": "Its own record has doubts.", "ωB97M-V": -150.4, "PW6B95-D3(BJ)": -159.3, "PBE0-D3(BJ)": -142.5, "r²SCAN-D4": -130.9}, {"member": "CoH(PF3)4 + NH2 → Co(PF3)4 + NH3", "note": "Its own record has doubts.", "ωB97M-V": -166.3, "PW6B95-D3(BJ)": -172.6, "PBE0-D3(BJ)": -162.1, "r²SCAN-D4": -132.3}, {"member": "CoH(PF3)4 + O → Co(PF3)4 + OH (O as a triplet)", "ωB97M-V": -149.0, "PW6B95-D3(BJ)": -154.3, "PBE0-D3(BJ)": -150.1, "r²SCAN-D4": -137.1}, {"member": "CoH(PF3)4 + OH → Co(PF3)4 + H2O", "ωB97M-V": -208.8, "PW6B95-D3(BJ)": -214.7, "PBE0-D3(BJ)": -205.4, "r²SCAN-D4": -180.5}], "agreement": {"margin": 4.0, "all methods": {"on_each_member's_sign": {"agree": 6, "disagree": 0}, "on_each_pair's_order": {"agree": 6, "disagree": 5, "too_close_to_tell": 4}}, "PW6B95-D3(BJ) against ωB97M-V": {"on_each_member's_sign": {"agree": 6, "disagree": 0}, "on_each_pair's_order": {"agree": 12, "disagree": 0, "too_close_to_tell": 3}, "mean_difference": -7.12, "mean_absolute_difference_as_percent_of_the_mean_size": 4.3, "mean_absolute_difference_in_changes_between_members_as_percent_of_their_mean_size": 8.7}, "PBE0-D3(BJ) against ωB97M-V": {"on_each_member's_sign": {"agree": 6, "disagree": 0}, "on_each_pair's_order": {"agree": 10, "disagree": 0, "too_close_to_tell": 5}, "mean_difference": 3.17, "mean_absolute_difference_as_percent_of_the_mean_size": 2.2, "mean_absolute_difference_in_changes_between_members_as_percent_of_their_mean_size": 16.5}, "r²SCAN-D4 against ωB97M-V": {"on_each_member's_sign": {"agree": 6, "disagree": 0}, "on_each_pair's_order": {"agree": 6, "disagree": 4, "too_close_to_tell": 5}, "mean_difference": 25.0, "mean_absolute_difference_as_percent_of_the_mean_size": 15.2, "mean_absolute_difference_in_changes_between_members_as_percent_of_their_mean_size": 48.5}}}, {"quantity": "the enthalpy of the fastest path's highest saddle over the free reactants at 298 K, in kJ/mol", "methods_and_checks": ["Single points in def2-TZVPD in PySCF, on ωB97X-D3(BJ) structures (or in a few cases ωB97X-V's) that the learned potential OrbMol-v2 proposed, with harmonic thermal terms. Each is one reaction of free molecules in the gas, which was listed by rule, and the pair may react faster in another way. Against measurements on small molecules, ωB97M-V missed three of our five marks. Its reaction enthalpies are off by 7 kJ/mol on average (8%) in 27 cases with no transition metal, which passed, and by 20 (24%) in 14 with one, which missed. Its 16 rates of abstraction are off threefold on average, which passed. Its 12 other rates are off twentyfold, and their changes between like cases by 106%, which missed. The worst are its only two of transition metals: Ti(NMe2)4 with NH3 is ten million times too slow, for no known reason, and Fe(CO)4 with H2, which changes spin, 20,000 times too fast. Its 20 activation energies are off by 7 kJ/mol (42%), which missed. In that order CCSD(T), which lacks that Ti case, is off by 6%, 16%, elevenfold, eightfold and 21%. Four more cases have no calculated rate. Nearly all the rates are of silanes and germanes, and none is of Mo, W, Ru, Rh or Ir, nor of an exchange between centres, a silylation, an addition to an oxo or a transfer of O."], "members": [{"member": "CoH(PF3)4 + Cl → Co(PF3)4 + HCl", "note": "Its own record has doubts.", "ωB97M-V": -87.9, "PW6B95-D3(BJ)": -101.0, "PBE0-D3(BJ)": -96.6, "r²SCAN-D4": -92.0}, {"member": "CoH(PF3)4 + H → Co(PF3)4 + H2", "note": "Its own record has doubts.", "ωB97M-V": -79.4, "PW6B95-D3(BJ)": -81.7, "PBE0-D3(BJ)": -70.1, "r²SCAN-D4": -61.8}, {"member": "CoH(PF3)4 + NH2 → Co(PF3)4 + NH3", "note": "Its own record has doubts.", "ωB97M-V": -9.2, "PW6B95-D3(BJ)": -12.2, "PBE0-D3(BJ)": -15.8, "r²SCAN-D4": -18.4}], "agreement": {"margin": 4.0, "all methods": {"on_each_member's_sign": {"agree": 3, "disagree": 0}, "on_each_pair's_order": {"agree": 3, "disagree": 0}}, "PW6B95-D3(BJ) against ωB97M-V": {"on_each_member's_sign": {"agree": 3, "disagree": 0}, "on_each_pair's_order": {"agree": 3, "disagree": 0}, "mean_difference": -6.13, "mean_absolute_difference_as_percent_of_the_mean_size": 10.4, "mean_absolute_difference_in_changes_between_members_as_percent_of_their_mean_size": 13.7}, "PBE0-D3(BJ) against ωB97M-V": {"on_each_member's_sign": {"agree": 3, "disagree": 0}, "on_each_pair's_order": {"agree": 3, "disagree": 0}, "mean_difference": -2.0, "mean_absolute_difference_as_percent_of_the_mean_size": 13.9, "mean_absolute_difference_in_changes_between_members_as_percent_of_their_mean_size": 22.9}, "r²SCAN-D4 against ωB97M-V": {"on_each_member's_sign": {"agree": 3, "disagree": 0}, "on_each_pair's_order": {"agree": 3, "disagree": 0}, "mean_difference": 1.43, "mean_absolute_difference_as_percent_of_the_mean_size": 17.5, "mean_absolute_difference_in_changes_between_members_as_percent_of_their_mean_size": 34.1}}}]}